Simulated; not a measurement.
{"material": "amorphous Si₇₄Y₂₁Ti₅ oxide", "family": "silicate, aluminate and oxynitride glasses", "design": {"Al": 0, "Mg": 0, "Sr": 0, "La": 0, "Y": 21, "Sc": 0, "Ta": 0, "Ti": 5, "nitrogen": 0}, "nominal_atomic_percent": {"Si": 25.56, "Y": 7.25, "Ti": 1.73, "O": 65.46}, "method": "One small cell of this glass, which a learned potential quenched from the melt. r²SCAN in the DFT code relaxed the atoms without spin, in a cell whose volume the potential had set, and HSE06 was run on the result. A gap lies between a cell's highest filled and lowest empty levels at Γ, so tail and defect states count. The formation energy is from the elements' crystals and O₂ and N₂ molecules, with no correction. The quench is many orders of magnitude faster than any real melt's, and the glass has no hydrogen or pores, so a deposited film may be denser or lighter. This composition may crystallise or unmix when it is really melted.", "check_against_measurements": "None of these values has been checked against measurements.", "atoms_in_the_cell": {"O": 53, "Si": 20, "Ti": 2, "Y": 6}, "shows_crystalline_order": false, "formation_energy_ev_per_atom": -3.103, "r2scan_gap_ev": 3.346, "hse06_gap_ev": 4.711, "relaxation": {"converged": true, "steps": 9, "energy_change_ev": -0.152, "largest_force_left_ev_per_angstrom": 0.057}, "structure_from_the_learned_potential": {"cubic_cell_side_angstrom": 10.566, "positions_angstrom": {"O": [[7.895, 6.873, 5.367], [9.733, 5.554, 3.925], [0.806, 7.344, 1.325], [2.167, 6.052, 6.656], [10.404, 7.473, 5.679], [5.578, 7.426, 10.321], [3.04, 7.271, 4.564], [8.191, 7.251, 0.37], [7.316, 2.362, 0.269], [3.294, 1.974, 8.056], [1.662, 3.827, 8.754], [2.928, 1.169, 4.75], [9.207, 7.933, 3.305], [4.076, 10.192, 8.916], [10.239, 3.337, 6.306], [3.268, 2.283, 2.387], [8.247, 1.609, 6.463], [7.113, 9.438, 2.82], [1.701, 3.426, 4.243], [2.226, 8.449, 7.036], [4.65, 7.294, 6.686], [5.827, 1.613, 8.766], [4.993, 1.254, 0.676], [10.353, 0.564, 6.787], [6.664, 10.164, 10.208], [5.206, 2.399, 4.436], [6.834, 4.98, 10.411], [4.133, 4.085, 6.207], [7.993, 4.335, 2.136], [4.539, 5.118, 3.831], [10.521, 4.743, 0.186], [1.509, 1.377, 9.76], [7.377, 6.852, 8.542], [9.511, 10.291, 2.243], [0.089, 8.273, 8.591], [9.752, 2.257, 8.759], [8.161, 9.596, 7.355], [10.104, 1.938, 0.895], [9.138, 2.043, 3.396], [4.767, 9.397, 1.617], [3.305, 6.613, 1.955], [6.624, 4.377, 5.337], [0.114, 5.688, 8.242], [5.038, 10.281, 4.087], [4.856, 0.625, 6.475], [10.15, 10.398, 9.835], [8.765, 10.033, 4.805], [3.434, 3.165, 10.513], [1.022, 1.154, 2.929], [2.904, 8.457, 10.52], [5.463, 3.627, 1.609], [2.181, 6.023, 10.063], [5.312, 7.625, 3.419]], "Si": [[4.023, 6.617, 3.423], [6.318, 1.197, 10.274], [4.535, 0.982, 4.923], [9.298, 6.952, 4.636], [2.523, 2.602, 9.339], [4.571, 0.921, 8.015], [9.702, 2.08, 7.129], [8.634, 9.469, 3.298], [5.084, 3.981, 4.926], [10.397, 1.398, 9.992], [6.968, 6.561, 10.091], [3.135, 7.324, 6.207], [2.181, 2.063, 3.574], [5.546, 9.188, 3.017], [8.808, 0.015, 6.303], [10.071, 1.256, 2.385], [4.289, 2.614, 1.222], [6.978, 3.822, 1.007], [2.275, 7.11, 0.754], [0.906, 5.121, 9.545]], "Ti": [[4.825, 9.079, 10.431], [0.63, 7.169, 7.266]], "Y": [[1.731, 9.623, 8.984], [8.594, 3.749, 4.393], [1.952, 3.926, 6.288], [9.628, 6.07, 1.647], [8.604, 8.918, 9.315], [6.45, 6.222, 6.686]]}}, "structure_relaxed_by_dft": {"cubic_cell_side_angstrom": 10.566, "positions_angstrom": {"O": [[7.824, 6.902, 5.294], [9.708, 5.537, 3.963], [0.84, 7.32, 1.303], [2.159, 6.101, 6.607], [10.314, 7.463, 5.755], [5.66, 7.465, 10.32], [3.0, 7.301, 4.514], [8.24, 7.196, 0.381], [7.301, 2.356, 0.266], [3.305, 1.909, 8.103], [1.695, 3.818, 8.719], [2.924, 1.196, 4.738], [9.257, 7.934, 3.326], [4.129, 10.137, 8.871], [10.15, 3.331, 6.309], [3.269, 2.299, 2.39], [8.215, 1.556, 6.514], [7.136, 9.42, 2.856], [1.662, 3.433, 4.205], [2.201, 8.48, 6.992], [4.621, 7.321, 6.631], [5.866, 1.587, 8.745], [4.971, 1.25, 0.639], [10.347, 0.568, 6.849], [6.691, 10.161, 10.221], [5.227, 2.417, 4.414], [6.805, 4.964, 10.406], [4.013, 3.994, 6.169], [7.998, 4.34, 2.123], [4.514, 5.139, 3.859], [10.551, 4.742, 0.151], [1.503, 1.425, 9.812], [7.415, 6.825, 8.555], [9.5, 10.3, 2.259], [0.156, 8.256, 8.641], [9.741, 2.282, 8.784], [8.191, 9.541, 7.392], [10.051, 1.93, 0.911], [9.137, 2.054, 3.424], [4.81, 9.376, 1.62], [3.346, 6.63, 1.916], [6.553, 4.404, 5.399], [0.161, 5.671, 8.199], [5.025, 10.3, 4.065], [4.866, 0.655, 6.454], [10.176, 10.417, 9.814], [8.791, 10.033, 4.839], [3.439, 3.194, 10.522], [1.018, 1.153, 2.908], [2.927, 8.456, 10.485], [5.469, 3.615, 1.621], [2.204, 6.029, 10.031], [5.305, 7.632, 3.449]], "Si": [[4.009, 6.628, 3.408], [6.316, 1.185, 10.268], [4.528, 1.017, 4.906], [9.264, 6.942, 4.646], [2.544, 2.603, 9.35], [4.603, 0.892, 8.012], [9.66, 2.073, 7.157], [8.664, 9.457, 3.337], [5.036, 3.982, 4.947], [10.392, 1.419, 10.007], [7.025, 6.532, 10.096], [3.116, 7.368, 6.153], [2.166, 2.072, 3.563], [5.565, 9.177, 3.043], [8.82, 10.554, 6.358], [10.05, 1.264, 2.405], [4.284, 2.606, 1.221], [6.974, 3.815, 1.007], [2.301, 7.106, 0.723], [0.942, 5.112, 9.517]], "Ti": [[4.854, 9.055, 10.447], [0.648, 7.178, 7.27]], "Y": [[1.738, 9.668, 8.928], [8.517, 3.74, 4.421], [1.852, 3.986, 6.244], [9.695, 6.04, 1.659], [8.658, 8.894, 9.354], [6.438, 6.293, 6.681]]}}, "run_times": ["a learned potential's quench at 7 K/ps in LAMMPS, 4 melts to a run, 4 runs (397 to 402 atoms): 3,854 to 4,316 s each on 4 vCPUs (AMD EPYC).", "a learned potential's quench of 6 small cells in LAMMPS (81 atoms): 173 s on 4 vCPUs (AMD EPYC).", "r²SCAN relaxation, 6 runs (81 atoms): 55 to 154 s each on 16 vCPUs (Intel Xeon).", "r²SCAN single point, 6 runs (81 atoms): 10 to 17 s each on 16 vCPUs (Intel Xeon).", "HSE06 single point, 6 runs (81 atoms): 26 to 38 s each on 16 vCPUs (Intel Xeon)."]}